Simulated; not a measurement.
{"reaction": "CuCl + CH3OH → Cu(CH3O) + HCl", "what": "Protolysis in the gas: the CH3O of CH3OH takes the place of Cl on Cu, and that leaves with its H.", "about": "One reaction of two uncharged molecules in the gas. The first is a precursor for atomic layer or chemical vapour deposition, a fragment of one or the product of its earlier exchanges, and the other a co-reactant, etchant, by-product or radical that it may meet. Such reactions run where doses overlap, and are only analogues of those on a surface. The reaction was listed by rule, so the same pair may react faster in another way, and its molecules may never have been made. Each is taken as a monomer, though some, such as BH3 and many of Al's, dimerise. Formulas show which atoms are joined, and no multiple bonds.", "method": {"program": "PySCF 2.15.1, in Gaussian basis sets with density fitting. Elements beyond Kr have scalar-relativistic core potentials, and lighter ones no relativity.", "search": "The learned potential OrbMol-v2 searched each molecule's shapes, conformers and spins. It sought the path from random guesses with the bonds half made, and by drawing the free molecules together, and followed each saddle down on both sides. Isomers of one complex are taken to interconvert freely.", "structures": "The lowest few forms of each molecule and the lowest path's saddles were relaxed in ωB97X-D3(BJ), in def2-TZVP with def2-SVP on C and H. So were that path's intermediates, and the reactants' complex and the deepest one where the potential binds them by over 34 kJ/mol, in one whole spin. That functional also gave the harmonic vibrations (by finite differences), the dipoles, the Mayer bond orders and the Hirshfeld charges, whose free atoms are spherical, spin-restricted Hartree–Fock ones.", "energies": "Single points on those structures in def2-TZVPD, with no counterpoise correction. ωB97M-V is the main method, and each molecule has the spin that is lowest in it. Open shells are unrestricted, and so is a singlet saddle, pair's complex or molecule with a partly filled d shell, where ωB97X-D3(BJ) finds that lower. Those states were tested for stability only in that functional, from which the others start. The d⁰ molecules of Cr, Ru and Os were tested too, unless a doubt says otherwise, but are taken as open shells only where all four functionals prefer that by 8 kJ/mol or more, since exact exchange favours it. Other singlet molecules are restricted and untested. r²SCAN has no exact exchange, and usually puts barriers too low. Spin–orbit coupling is left out, but for the levels of free O, OH and halogen atoms, which are from separate first-order PBE0 runs in our DFT code.", "CCSD(T)": "On restricted Hartree–Fock orbitals with a frozen core, in def2-TZVPP, plus MP2's change on going to def2-QZVPP. It isn't extrapolated to a complete basis. Transition metals' outer s and p shells, and the d shells of Ga to Br and In to I, are correlated in these valence bases with no counterpoise correction, which overbinds their saddles and complexes (by up to 26 kJ/mol, or 39%, in a few tests in MP2).", "thermal_terms": "Ideal gases at 1 bar, of rigid rotors with unscaled harmonic vibrations, each in one conformer. The entropy of modes under about 100 cm⁻¹ is damped by Grimme's formula. All the methods share these terms.", "rates": "Transition-state theory from the free reactants over each saddle, with Eckart's tunnelling. That is in series with their meeting, as hard spheres 5 Å across, and with the products' parting, by detailed balance with such a meeting (or for a single product, with its falling apart at kT/h). They're forward rates, in the limit of high pressure, with any complex in a steady state. An error of 10 kJ/mol changes one eightfold at 300 °C. The shared entropies' error can be tenfold too, and isn't in the spread."}, "known_errors": ["Against measurements on small molecules, ωB97M-V missed three of our five marks. Its reaction enthalpies are off by 7 kJ/mol on average (8%) in 27 cases with no transition metal, which passed, and by 20 (24%) in 14 with one, which missed. Its 16 rates of abstraction are off threefold on average, which passed. Its 12 other rates are off twentyfold, and their changes between like cases by 106%, which missed. The worst are its only two of transition metals: Ti(NMe2)4 with NH3 is ten million times too slow, for no known reason, and Fe(CO)4 with H2, which changes spin, 20,000 times too fast. Its 20 activation energies are off by 7 kJ/mol (42%), which missed. In that order CCSD(T), which lacks that Ti case, is off by 6%, 16%, elevenfold, eightfold and 21%. Four more cases have no calculated rate. Nearly all the rates are of silanes and germanes, and none is of Mo, W, Ru, Rh or Ir, nor of an exchange between centres, a silylation, an addition to an oxo or a transfer of O.", "In 47 random cases with a rate, most of them small, a separate search from other random starts gave one over ten times higher in 1 (2%), by 300,000 times, and over ten times lower in 2.", "DFT refines only the potential's lowest saddle for a stage, unless that fails. "], "molecules": {"CuCl": {"spin": "singlet", "reacting_bonds": ["Cu–Cl 2.08 Å, order 0.94"], "charges_e": ["Cu +0.42"], "dipole_D": 5.57, "symmetry_number": 1}, "CH3OH": {"spin": "singlet", "reacting_bonds": ["H–O 0.96 Å, order 0.98"], "dipole_D": 1.78, "symmetry_number": 1}, "Cu(CH3O)": {"spin": "singlet", "reacting_bonds": ["Cu–O 1.79 Å, order 0.86"], "charges_e": ["Cu +0.42"], "dipole_D": 4.35, "symmetry_number": 1}, "HCl": {"spin": "singlet", "reacting_bonds": ["H–Cl 1.28 Å, order 0.99"], "dipole_D": 1.26, "symmetry_number": 1}}, "reaction_enthalpy_at_298_K_kJ_mol": {"ωB97M-V": 131.2, "PW6B95-D3(BJ)": 130.4, "PBE0-D3(BJ)": 130.6, "r²SCAN-D4": 115.1, "CCSD(T)": 125.5, "range": "16.1 kJ/mol, 13% of their mean size", "signs": "agree"}, "of_which_zero_point_kJ_mol": -12.9, "reaction_entropy_at_298_K_J_mol_K": -1.7, "ωB97M-V_reaction_free_energy_at_1_bar_kJ_mol": {"100 °C": 131.9, "200 °C": 132.0, "300 °C": 132.0, "400 °C": 132.0}, "paths": [{"whole_spin": "singlet", "tries": 72, "path": "The lowest found. A lower one may exist.", "stages": [{"no_barrier": "On the potential the free products can fall together into the reactants' complex with no barrier. ωB97X-D3(BJ) single points at 22 places on that approach, from +1 to -273 kJ/mol over those molecules in their lowest spins, show none over 4 kJ/mol, though one between two of them wouldn't show, and that functional and basis tend to bind more than ωB97M-V does."}], "lowest_complexes_found": [{"what": "the reactants' complex", "enthalpy_over_the_free_reactants_at_298_K_kJ_mol": {"ωB97M-V": -114.4, "PW6B95-D3(BJ)": -111.3, "PBE0-D3(BJ)": -114.8, "r²SCAN-D4": -133.9, "range": "22.6 kJ/mol, 19% of their mean size", "signs": "agree"}, "entropy_at_298_K_J_mol_K": -129.6, "parting": ["Cu–Cl 2.08 Å, order 0.96", "H–O 0.96 Å, order 0.95"], "forming": ["Cu–O 1.96 Å, order 0.35", "H–Cl 4.53 Å, order 0.00"], "charge_on_the_first_reactants_atoms_e": -0.21}]}], "rates": {"no_saddle": "The methods enter only by the reaction's free energy, so their agreement says nothing of the rate's error.", "°C": [100, 200, 300, 400], "log10_rate_constant_cm3_per_molecule_and_s": {"ωB97M-V": [-27.8, -23.9, -21.3, -19.5], "PW6B95-D3(BJ)": [-27.7, -23.8, -21.2, -19.4], "PBE0-D3(BJ)": [-27.8, -23.8, -21.3, -19.4], "r²SCAN-D4": [-25.6, -22.1, -19.8, -18.2], "CCSD(T)": [-27.0, -23.3, -20.8, -19.0], "range": [2.2, 1.8, 1.5, 1.3]}, "ωB97M-V_log10_chance_per_collision": [-18.5, -14.6, -12.1, -10.3], "ωB97M-V_limited_at_300_°C_by": "the products' parting, so this is only a ceiling, and the need to line up can make the real rate far lower"}, "doubts": ["Some of these results are doubtful; see the notes after them."], "notes_on_the_results": {"doubts": ["At 100 °C and 1 bar a complex's free energy in ωB97M-V is 66 kJ/mol under both the free reactants' and the products'. So once collisions have cooled it the pair can be held there, and the products may come far more slowly than this rate, which counts only free reactants."]}, "run_times": ["search over shapes, conformers and spins, with the learned potential OrbMol-v2, 4 runs (2 to 6 atoms): 8 to 17 s each on 4 vCPUs (AMD EPYC).", "ωB97X-D3(BJ) relaxations and vibrations, and single points in four functionals, in PySCF, 2 runs (2 to 6 atoms): 22 to 205 s each on 16 vCPUs (AMD EPYC).", "ωB97X-D3(BJ) relaxations and vibrations, and single points in four functionals, in PySCF, 2 runs (2 to 6 atoms): 8 to 31 s each on 4 vCPUs (AMD EPYC).", "search for a reaction's path, with the learned potential OrbMol-v2 (8 atoms): 179 s on 16 vCPUs (AMD EPYC).", "ωB97X-D3(BJ) single points along a path, in PySCF (8 atoms): 244 s on 4 vCPUs (AMD EPYC).", "ωB97X-D3(BJ) relaxation of a complex, its vibrations, and single points in four functionals, in PySCF (8 atoms): 256 s on 4 vCPUs (AMD EPYC).", "CCSD(T) in a triple-zeta basis, and MP2 in that and a quadruple-zeta one, in PySCF, 3 runs (2 to 6 atoms): 4 to 59 s each on 4 vCPUs (AMD EPYC).", "CCSD(T) in a triple-zeta basis, and MP2 in that and a quadruple-zeta one, in PySCF (6 atoms): 180 s on 8 vCPUs (Intel Xeon)."]}